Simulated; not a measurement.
{"reaction": "Ir(acac)(cod) + HCOOH → Ir(HCOO)(cod) + Hacac", "what": "Protolysis in the gas: the HCOO of HCOOH takes the place of acac on Ir, and that leaves with its H.", "abbreviations": {"Hacac": "acetylacetone (enol), C5H8O2", "acac": "acetylacetonate, C5H7O2", "cod": "1,5-cyclooctadiene, C8H12", "HCOO": "formate"}, "about": "One reaction of two uncharged molecules in the gas. The first is a precursor for atomic layer or chemical vapour deposition, a fragment of one or the product of its earlier exchanges, and the other a co-reactant, etchant, by-product or radical that it may meet. Such reactions run where doses overlap, and are only analogues of those on a surface. The reaction was listed by rule, so the same pair may react faster in another way, and its molecules may never have been made. Each is taken as a monomer, though some, such as BH3 and many of Al's, dimerise. Formulas show which atoms are joined, and no multiple bonds.", "method": {"program": "PySCF 2.15.1, in Gaussian basis sets with density fitting. Elements beyond Kr have scalar-relativistic core potentials, and lighter ones no relativity.", "search": "The learned potential OrbMol-v2 searched each molecule's shapes, conformers and spins. It sought the path from random guesses with the bonds half made, and by drawing the free molecules together, and followed each saddle down on both sides. Isomers of one complex are taken to interconvert freely.", "structures": "The lowest few forms of each molecule and the lowest path's saddles were relaxed in ωB97X-D3(BJ), in def2-TZVP with def2-SVP on C and H. So were that path's intermediates, and the reactants' complex and the deepest one where the potential binds them by over 34 kJ/mol, in one whole spin. That functional also gave the harmonic vibrations (by finite differences), the dipoles, the Mayer bond orders and the Hirshfeld charges, whose free atoms are spherical, spin-restricted Hartree–Fock ones.", "energies": "Single points on those structures in def2-TZVPD, with no counterpoise correction. ωB97M-V is the main method, and each molecule has the spin that is lowest in it. Open shells are unrestricted, and so is a singlet saddle, pair's complex or molecule with a partly filled d shell, where ωB97X-D3(BJ) finds that lower. Those states were tested for stability only in that functional, from which the others start. The d⁰ molecules of Cr, Ru and Os were tested too, unless a doubt says otherwise, but are taken as open shells only where all four functionals prefer that by 8 kJ/mol or more, since exact exchange favours it. Other singlet molecules are restricted and untested. r²SCAN has no exact exchange, and usually puts barriers too low. Spin–orbit coupling is left out, but for the levels of free O, OH and halogen atoms, which are from separate first-order PBE0 runs in our DFT code.", "thermal_terms": "Ideal gases at 1 bar, of rigid rotors with unscaled harmonic vibrations, each in one conformer. The entropy of modes under about 100 cm⁻¹ is damped by Grimme's formula. All the methods share these terms.", "rates": "Transition-state theory from the free reactants over each saddle, with Eckart's tunnelling. That is in series with their meeting, as hard spheres 5 Å across, and with the products' parting, by detailed balance with such a meeting (or for a single product, with its falling apart at kT/h). They're forward rates, in the limit of high pressure, with any complex in a steady state. An error of 10 kJ/mol changes one eightfold at 300 °C. The shared entropies' error can be tenfold too, and isn't in the spread."}, "known_errors": ["Against measurements on small molecules, ωB97M-V missed three of our five marks. Its reaction enthalpies are off by 7 kJ/mol on average (8%) in 27 cases with no transition metal, which passed, and by 20 (24%) in 14 with one, which missed. Its 16 rates of abstraction are off threefold on average, which passed. Its 12 other rates are off twentyfold, and their changes between like cases by 106%, which missed. The worst are its only two of transition metals: Ti(NMe2)4 with NH3 is ten million times too slow, for no known reason, and Fe(CO)4 with H2, which changes spin, 20,000 times too fast. Its 20 activation energies are off by 7 kJ/mol (42%), which missed. In that order CCSD(T), which lacks that Ti case, is off by 6%, 16%, elevenfold, eightfold and 21%. Four more cases have no calculated rate. Nearly all the rates are of silanes and germanes, and none is of Mo, W, Ru, Rh or Ir, nor of an exchange between centres, a silylation, an addition to an oxo or a transfer of O.", "In 47 random cases with a rate, most of them small, a separate search from other random starts gave one over ten times higher in 1 (2%), by 300,000 times, and over ten times lower in 2.", "DFT refines only the potential's lowest saddle for a stage, unless that fails. "], "molecules": {"Ir(acac)(cod)": {"spin": "singlet", "reacting_bonds": ["Ir–O 2.06 Å, order 0.44; summed over that group's 2 donor atoms, 0.87"], "charges_e": ["Ir +0.20"], "dipole_D": 1.87, "symmetry_number": 2}, "HCOOH": {"spin": "singlet", "reacting_bonds": ["H–O 0.97 Å, order 0.95"], "dipole_D": 1.52, "symmetry_number": 1}, "Ir(HCOO)(cod)": {"spin": "singlet", "reacting_bonds": ["Ir–O 2.15 Å, order 0.39; summed over that group's 2 donor atoms, 0.79"], "charges_e": ["Ir +0.23"], "dipole_D": 1.42, "symmetry_number": 2}, "Hacac": {"spin": "singlet", "reacting_bonds": ["H–O 1.01 Å, order 0.86"], "dipole_D": 3.23, "symmetry_number": 1}}, "reaction_enthalpy_at_298_K_kJ_mol": {"ωB97M-V": 49.9, "PBE0-D3(BJ)": 48.5, "r²SCAN-D4": 48.6, "range": "1.4 kJ/mol, 3% of their mean size", "signs": "agree"}, "of_which_zero_point_kJ_mol": -0.9, "reaction_entropy_at_298_K_J_mol_K": 18.1, "ωB97M-V_reaction_free_energy_at_1_bar_kJ_mol": {"100 °C": 42.9, "200 °C": 40.6, "300 °C": 38.3, "400 °C": 36.0}, "paths": [{"whole_spin": "singlet", "tries": 160, "path": "The lowest found. A lower one may exist.", "stages": [{"saddle_between": "the reactants' complex and the products' complex, by descents on the potential, whose saddle is like this one", "imaginary_mode_cm-1": "549i", "enthalpy_over_the_free_reactants_at_298_K_kJ_mol": {"ωB97M-V": -5.0, "PW6B95-D3(BJ)": -2.0, "PBE0-D3(BJ)": -8.0, "r²SCAN-D4": -15.1, "range": "13.1 kJ/mol, of values near zero", "signs": "too near zero to tell"}, "of_which_zero_point_kJ_mol": -7.5, "entropy_at_298_K_J_mol_K": -174.2, "parting": ["Ir–O 2.09 Å, order 0.35; summed over that group's 2 donor atoms, 0.40", "H–O 1.16 Å, order 0.60"], "forming": ["Ir–O 2.11 Å, order 0.34", "H–O 1.26 Å, order 0.44"], "charge_on_the_first_reactants_atoms_e": 0.01, "structure_Å": "Ir 0.00 0.00 0.00; C -4.73 -0.47 0.94; H -5.34 0.23 1.54; H -5.37 -0.98 0.20; H -4.31 -1.24 1.60; C -3.59 0.22 0.23; O -2.91 -0.53 -0.55; C -3.35 1.58 0.48; H -4.13 2.14 1.00; C -2.16 2.29 0.20; C -2.13 3.79 0.42; H -1.38 4.02 1.20; H -1.81 4.27 -0.51; H -3.11 4.19 0.72; O -1.06 1.79 -0.19; C -0.67 -0.29 1.94; H -1.57 0.31 2.11; C 0.57 0.42 1.96; H 0.51 1.50 2.12; C 1.89 -0.23 2.38; H 1.69 -1.03 3.10; H 2.50 0.51 2.91; C 2.66 -0.76 1.15; H 3.32 -1.60 1.43; H 3.31 0.04 0.77; C 1.72 -1.15 0.03; H 2.18 -1.12 -0.97; C 0.58 -1.99 0.18; H 0.25 -2.53 -0.72; C 0.19 -2.63 1.50; H 1.09 -2.80 2.11; H -0.24 -3.63 1.32; C -0.83 -1.76 2.26; H -0.78 -1.94 3.35; H -1.85 -2.05 1.94; O 0.12 -0.02 -2.11; C -0.81 0.23 -2.90; H -0.54 0.41 -3.95; O -2.05 0.28 -2.64; H -2.38 -0.03 -1.58"}], "lowest_complexes_found": [{"what": "the reactants' complex", "enthalpy_over_the_free_reactants_at_298_K_kJ_mol": {"ωB97M-V": -36.3, "PW6B95-D3(BJ)": -34.6, "PBE0-D3(BJ)": -37.2, "r²SCAN-D4": -37.4, "range": "2.8 kJ/mol, 8% of their mean size", "signs": "agree"}, "entropy_at_298_K_J_mol_K": -158.6, "parting": ["Ir–O 2.06 Å, order 0.42; summed over that group's 2 donor atoms, 0.78", "H–O 1.00 Å, order 0.90"], "forming": ["Ir–O 4.09 Å, order 0.00", "H–O 1.71 Å, order 0.06"], "charge_on_the_first_reactants_atoms_e": 0.1}]}], "rates": {"°C": [100, 200, 300, 400], "log10_rate_constant_cm3_per_molecule_and_s": {"ωB97M-V": [-15.7, -15.0, -14.9, -14.9], "PBE0-D3(BJ)": [-15.5, -14.7, -14.7, -14.7], "r²SCAN-D4": [-15.4, -14.2, -14.0, -14.1], "range": [0.3, 0.8, 0.9, 0.8]}, "ωB97M-V_log10_chance_per_collision": [-6.2, -5.6, -5.6, -5.6], "ωB97M-V_limited_at_300_°C_by": "a saddle", "ωB97M-V_tunnelling_factor_at_the_highest_saddle": [1.0, 1.0, 1.0, 1.0]}, "doubts": ["Some of these results are doubtful; see the notes after them."], "notes_on_the_results": {"doubts": ["Ir(HCOO)(cod) didn't converge in PW6B95-D3(BJ)."]}, "run_times": ["search over shapes, conformers and spins, with the learned potential OrbMol-v2, 2 runs (25 to 35 atoms): 182 to 185 s each on 16 vCPUs (AMD EPYC).", "ωB97X-D3(BJ) relaxations and vibrations, and single points in four functionals, in PySCF, 2 runs (25 to 35 atoms): 3,531 to 6,619 s each on 16 vCPUs (AMD EPYC).", "search over shapes, conformers and spins, with the learned potential OrbMol-v2, 2 runs (5 to 15 atoms): 21 to 67 s each on 4 vCPUs (AMD EPYC).", "ωB97X-D3(BJ) relaxations and vibrations, and single points in four functionals, in PySCF (5 atoms): 63 s on 4 vCPUs (AMD EPYC).", "ωB97X-D3(BJ) relaxations and vibrations, and single points in four functionals, in PySCF (15 atoms): 399 s on 8 vCPUs (AMD EPYC).", "search for a reaction's path, with the learned potential OrbMol-v2, 2 runs (40 atoms): 3,098 to 3,861 s each on 16 vCPUs (AMD EPYC).", "ωB97X-D3(BJ) saddle search and vibrations, and single points in four functionals, in PySCF (40 atoms): 8,202 s on 32 vCPUs (AMD EPYC).", "ωB97X-D3(BJ) relaxation of a complex, its vibrations, and single points in four functionals, in PySCF (40 atoms): 11,141 s on 32 vCPUs (AMD EPYC)."]}